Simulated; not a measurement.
{"formula": "Y2TaNi9", "space_group": "P4/mmm", "property": "orbital make-up of the electronic states", "method": {"name": "r²SCAN, with Löwdin's projections of the states", "program": "our DFT code", "known_error": "In our tests on 61 crystals, our DFT code and VASP agreed within 0.05 eV on a centre and 1 point on a share nine times in ten, but another choice of orbitals often changes a share by 10 to 60% of itself, and typically moves a centre by 0.1 eV, or by 0.3 for an early metal's d and 0.7 for a metal's p."}, "notes": ["Our DFT code projects the states on free atoms' orbitals, made orthogonal by Löwdin's method, and our own script averages over energy, so counts and shares are approximate.", "A shell's centre is the mean energy of the middle 80% of its filled states, over all its element's atoms, and its marks are the means around their 10% and 90% points. Its count includes its share of the bonds, so a formally empty shell has one too.", "Energies are from the Fermi level, and states are counted down to −12 eV, or −17 for Y 4d and Ta 5d. A shell may have gaps between its marks, so its centre is a mean and needn't be a level. Weight in a distant band can pull a mark far out, and the centre too.", "Densities of states are of both spins, and are converged to about 5%, except beside narrow peaks and in dips. Those at the Fermi level are averaged over about 0.1 eV, so beside a steep edge they take in its tail.", "The rest of the states lies in shells that aren't named, such as most elements' outer s, or in no orbital, as between the atoms. Most metals' empty p shells aren't projected on, so their neighbours' counts and shares take in part of that weight.", "The d shell of Y is wide enough to take in part of the neighbours' states, so its weight in the filled states and at the Fermi level can be too high.", "These states are calculated without spin–orbit coupling, which would split Ta 5d."], "values": {"filled_shells": {"Y 4d": {"electrons_per_atom": 2.6, "centre_eV": -2.66, "lower_mark_eV": -4.3, "upper_mark_eV": -0.9}, "Ta 5d": {"electrons_per_atom": 4.1, "centre_eV": -3.49, "lower_mark_eV": -5.0, "upper_mark_eV": -1.2}, "Ni 3d": {"electrons_per_atom": 8.9, "centre_eV": -1.79, "lower_mark_eV": -3.3, "upper_mark_eV": -0.6}}, "states_at_the_fermi_level_per_eV_per_atom": 0.23, "mean_states_per_eV_per_atom_in_ranges_from_the_fermi_level": {"−1.5 to 0 eV": 2.03, "−0.3 to 0 eV": 0.76, "0 to 0.3 eV": 0.13, "0 to 1.5 eV": 0.5}, "shares_at_the_fermi_level_percent": {"Ni 3d": 69, "Y 4d": 7, "Ta 5d": 6, "the rest": 19}, "states_at_the_fermi_level_per_eV_per_atom_of_its_element": {"Y 4d": 0.092, "Ta 5d": 0.16, "Ni 3d": 0.21}}, "structure": {"cell": {"a": 3.748, "c": 11.328}, "sites": [["Y", "2g", 0, 0, 0.3302], ["Ta", "1a", 0, 0, 0], ["Ni", "1c", 0.5, 0.5, 0], ["Ni", "2e", 0, 0.5, 0.5], ["Ni", "2h", 0.5, 0.5, 0.3222], ["Ni", "4i", 0, 0.5, 0.1503]], "relaxed_in": "r²SCAN", "starting_structure": "a guess, made by putting other elements into a known structure and scaling its cell"}, "ground_state": {"method": "r²SCAN", "program": "our DFT code", "energy_above_hull_meV_per_atom": 116, "magnetic_order": "none"}, "notes_on_the_results": {"notes": ["Within 1.5 eV of the Fermi level the density of states, per eV and atom and averaged over about 0.1 eV, is highest (3.29) at −1.30 eV. It stays above half of that from −2.88 to −0.68 eV, which reaches beyond those 1.5 eV. Within 1.5 eV of the Fermi level it is lowest (0.064) at +0.50 eV."]}, "run_times": {"this_property": ["Our DFT code, r²SCAN single point with density of states (12 atoms, 400 k-points, 1,944-point k-mesh for the density of states): 25 s on 16 vCPUs (AMD EPYC)."]}}